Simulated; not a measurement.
{"formula": "Y3TaO7", "space_group": "P-1", "property": "phonon spectrum", "method": {"name": "harmonic phonons by finite displacements in r²SCAN", "program": "The DFT code for the forces and phonopy 4.13 for the interpolation, with our own scripts for the force constants and sums", "known_error": "In our tests of r²SCAN on insulators without moments, the highest optical frequency at Γ, without any longitudinal shift, was typically 1.3% from the measured one (91 crystals) and the entropy at 298 K 1.2% (62), with nine in ten within about 6 and 4%, but one soft polar mode was 30% too low."}, "notes": ["The force constants are from frozen waves at 8 distinct wavevectors, on a superlattice that is at least 12 Å across.", "The LO–TO splitting is from Born charges and ε∞ found by perturbation theory with r²SCAN.", "The sums over the modes are given whether or not the crystal survives to each temperature, and leave out anharmonicity and thermal expansion.", "An instability between the calculated wavevectors could be missed, as could a weak one to a uniform strain.", "The Debye temperature is that of a Debye spectrum with the same mean frequency, and can lie far from the usual one, which rests on the sound waves.", "The dispersion's lines are in the reciprocal axes of the conventional cell, and run from Γ up to the wave that doubles the primitive cell. A point with * is interpolated, which is least sure for the lowest branches, and can make a real mode imaginary. At ζ = 0 the longitudinal modes have their shift for that direction.", "Wavevectors q are in the reciprocal axes of the conventional cell.", "The values leave out spin–orbit coupling.", "The remaining notes are on the crystal's structure and ground state.", "In a wide-gap oxide of Ti, V, Nb, Ta, Mo or W, the gap in r²SCAN is typically 0 to 15% below the measured edge of absorption, by our tests."], "structure": {"cell": {"a": 6.335, "b": 6.447, "c": 7.539, "alpha": 73.19, "beta": 89.79, "gamma": 82.39}, "sites": [["Y", "2i", 0.2633, 0.4634, 0.3838], ["Y", "2i", 0.2643, 0.4576, 0.8904], ["Y", "2i", 0.4555, 0.9927, 0.75], ["Ta", "1a", 0, 0, 0], ["Ta", "1b", 0, 0, 0.5], ["O", "2i", 0.0751, 0.6689, 0.1045], ["O", "2i", 0.079, 0.6768, 0.5542], ["O", "2i", 0.0863, 0.9599, 0.7607], ["O", "2i", 0.2906, 0.068, 0.0174], ["O", "2i", 0.2911, 0.0704, 0.4492], ["O", "2i", 0.443, 0.3474, 0.6647], ["O", "2i", 0.4602, 0.3612, 0.1595]], "relaxed_in": "r²SCAN", "starting_structure": "a guess, made by putting other elements into another crystal's structure, and relaxing or resizing it with learned potentials"}, "values": {"has_imaginary_modes": false, "highest_frequency_cm-1": 903, "optical_frequencies_at_gamma_cm-1": [77, 84, 105, 116, 126, 128, 129, 135, 141, 149, 157, 167, 169, 172, 178, 191, 198, 214, 221, 229, 236, 236, 249, 250, 264, 269, 278, 284, 293, 294, 302, 304, 314, 335, 344, 349, 360, 366, 366, 378, 381, 386, 399, 416, 428, 448, 454, 462, 475, 482, 504, 530, 535, 550, 561, 570, 588, 633, 656, 656, 678, 770, 903], "frequencies_at_zone_boundary_cm-1": {"q = (1/2, 1/2, 1/2)": [24, 58, 102, 103, 108, 112, 114, 118, 131, 134, 141, 147, 148, 152, 153, 161, 178, 185, 189, 204, 210, 212, 225, 230, 237, 253, 253, 267, 271, 276, 284, 290, 301, 310, 321, 327, 341, 344, 352, 356, 362, 364, 378, 391, 394, 417, 418, 419, 448, 452, 467, 473, 528, 533, 555, 556, 561, 592, 603, 610, 648, 651, 685, 687, 850, 851], "q = (0, 1/2, 1/2)": [49, 77, 87, 97, 103, 105, 116, 119, 127, 131, 146, 148, 153, 157, 167, 170, 182, 183, 196, 207, 209, 210, 224, 227, 231, 246, 253, 261, 266, 276, 285, 290, 311, 319, 325, 327, 332, 346, 349, 353, 368, 373, 382, 391, 408, 408, 421, 440, 444, 449, 470, 486, 510, 517, 532, 535, 558, 575, 612, 621, 626, 648, 699, 699, 851, 854], "q = (1/2, 0, 0)": [56, 77, 82, 92, 92, 106, 115, 120, 128, 135, 138, 139, 146, 149, 151, 156, 169, 171, 199, 204, 206, 210, 231, 232, 241, 244, 248, 262, 273, 280, 294, 298, 302, 312, 317, 327, 329, 337, 352, 354, 374, 378, 384, 384, 397, 407, 427, 431, 447, 454, 470, 494, 508, 516, 529, 554, 570, 599, 601, 615, 627, 647, 662, 728, 767, 900], "q = (0, 1/2, 0)": [58, 64, 84, 96, 101, 105, 108, 112, 125, 130, 133, 142, 160, 160, 165, 169, 178, 188, 190, 204, 209, 228, 230, 232, 237, 249, 263, 265, 272, 280, 283, 291, 292, 293, 311, 324, 331, 340, 356, 368, 376, 379, 382, 389, 398, 405, 435, 443, 449, 454, 471, 485, 490, 531, 534, 548, 558, 565, 578, 634, 657, 668, 672, 676, 769, 903], "q = (1/2, 1/2, 0)": [67, 80, 86, 103, 106, 106, 108, 119, 129, 133, 136, 139, 146, 150, 158, 158, 166, 169, 183, 204, 221, 229, 230, 233, 240, 241, 254, 263, 264, 273, 284, 301, 301, 310, 323, 325, 338, 340, 346, 351, 374, 376, 381, 383, 398, 404, 429, 429, 445, 447, 460, 508, 515, 530, 540, 548, 561, 608, 609, 620, 629, 641, 662, 722, 765, 900], "q = (0, 0, 1/2)": [68, 75, 79, 79, 103, 105, 106, 116, 134, 140, 143, 143, 150, 154, 171, 176, 182, 185, 196, 201, 214, 217, 221, 221, 243, 247, 253, 261, 264, 268, 282, 305, 311, 314, 318, 327, 336, 339, 346, 359, 369, 375, 386, 395, 406, 413, 421, 432, 447, 452, 472, 477, 509, 519, 528, 543, 554, 559, 596, 602, 630, 648, 702, 705, 860, 860], "q = (1/2, 0, 1/2)": [86, 87, 91, 99, 104, 105, 114, 115, 123, 126, 140, 140, 149, 156, 157, 172, 188, 194, 198, 202, 204, 213, 221, 225, 236, 251, 261, 262, 269, 279, 292, 296, 297, 302, 317, 320, 330, 343, 344, 349, 365, 369, 387, 393, 411, 411, 423, 427, 437, 456, 458, 466, 519, 527, 546, 547, 567, 596, 600, 613, 650, 656, 680, 683, 852, 854]}, "dispersion_cm-1": {"(ζ, 0, 0)": {"ζ = 0": [0, 0, 0, 78, 84, 105, 116, 126, 128, 129, 135, 141, 149, 157, 167, 169, 172, 178, 191, 203, 214, 221, 235, 236, 246, 249, 251, 264, 275, 278, 284, 293, 294, 304, 310, 316, 344, 345, 360, 362, 366, 371, 381, 387, 399, 414, 428, 448, 454, 461, 473, 482, 504, 514, 530, 550, 554, 561, 588, 602, 656, 656, 678, 713, 770, 903], "ζ = 1/4*": [44, 47, 76, 86, 89, 107, 117, 119, 126, 131, 134, 141, 143, 145, 154, 159, 173, 179, 197, 207, 215, 219, 229, 234, 239, 247, 252, 263, 273, 276, 287, 293, 299, 310, 316, 321, 333, 347, 356, 359, 369, 374, 382, 384, 398, 415, 420, 440, 452, 460, 471, 488, 506, 515, 530, 549, 567, 579, 591, 603, 645, 654, 670, 720, 769, 902], "ζ = 1/2": [56, 77, 82, 92, 92, 106, 115, 120, 128, 135, 138, 139, 146, 149, 151, 156, 169, 171, 199, 204, 206, 210, 231, 232, 241, 244, 248, 262, 273, 280, 294, 298, 302, 312, 317, 327, 329, 337, 352, 354, 374, 378, 384, 384, 397, 407, 427, 431, 447, 454, 470, 494, 508, 516, 529, 554, 570, 599, 601, 615, 627, 647, 662, 728, 767, 900]}, "(0, ζ, 0)": {"ζ = 0": [0, 0, 0, 78, 90, 105, 116, 126, 129, 130, 135, 142, 156, 157, 167, 170, 172, 189, 191, 198, 221, 228, 229, 236, 245, 249, 264, 264, 269, 278, 284, 294, 294, 302, 304, 332, 344, 349, 353, 365, 366, 374, 381, 387, 399, 411, 428, 433, 448, 454, 475, 482, 504, 530, 535, 541, 550, 570, 588, 633, 656, 656, 678, 681, 770, 903], "ζ = 1/4*": [42, 45, 73, 80, 92, 97, 115, 119, 126, 134, 136, 142, 155, 157, 164, 170, 174, 184, 193, 204, 214, 225, 232, 236, 241, 252, 259, 263, 271, 280, 285, 288, 296, 298, 309, 332, 336, 347, 353, 360, 370, 373, 386, 395, 399, 407, 430, 440, 446, 450, 477, 483, 494, 526, 538, 546, 552, 566, 588, 633, 656, 661, 676, 679, 769, 903], "ζ = 1/2": [58, 64, 84, 96, 101, 105, 108, 112, 125, 130, 133, 142, 160, 160, 165, 169, 178, 188, 190, 204, 209, 228, 230, 232, 237, 249, 263, 265, 272, 280, 283, 291, 292, 293, 311, 324, 331, 340, 356, 368, 376, 379, 382, 389, 398, 405, 435, 443, 449, 454, 471, 485, 490, 531, 534, 548, 558, 565, 578, 634, 657, 668, 672, 676, 769, 903]}, "(0, 0, ζ)": {"ζ = 0": [0, 0, 0, 77, 84, 106, 116, 126, 129, 130, 135, 146, 149, 157, 167, 172, 176, 183, 191, 199, 214, 221, 229, 236, 244, 249, 259, 264, 269, 278, 291, 294, 301, 304, 311, 329, 344, 348, 360, 366, 366, 378, 381, 387, 399, 416, 428, 439, 448, 454, 466, 482, 500, 517, 530, 550, 551, 561, 588, 593, 633, 656, 678, 759, 770, 903], "ζ = 1/4*": [38, 45, 77, 86, 86, 102, 114, 117, 126, 135, 138, 145, 147, 159, 166, 174, 181, 186, 199, 206, 210, 216, 227, 228, 240, 247, 259, 263, 268, 270, 288, 298, 302, 309, 317, 330, 341, 344, 351, 361, 369, 375, 382, 394, 402, 413, 428, 434, 446, 454, 472, 477, 504, 521, 525, 548, 551, 561, 591, 597, 632, 652, 685, 730, 811, 893], "ζ = 1/2": [68, 75, 79, 79, 103, 105, 106, 116, 134, 140, 143, 143, 150, 154, 171, 176, 182, 185, 196, 201, 214, 217, 221, 221, 243, 247, 253, 261, 264, 268, 282, 305, 311, 314, 318, 327, 336, 339, 346, 359, 369, 375, 386, 395, 406, 413, 421, 432, 447, 452, 472, 477, 509, 519, 528, 543, 554, 559, 596, 602, 630, 648, 702, 705, 860, 860]}}, "density_of_states": {"bin_width_cm-1": 50, "percent_of_modes": [1, 6, 13, 10, 10, 10, 10, 9, 7, 5, 5, 4, 4, 3, 1, 1, 1, 1, 0]}, "mean_frequency_cm-1": 336, "mean_frequency_by_element_cm-1": {"Y": 186, "Ta": 177, "O": 423}, "debye_temperature_of_the_mean_frequency_K": 645, "widest_gap_cm-1": 0, "zero_point_energy_meV_per_atom": 62.5, "vibrational_free_energy_meV_per_atom": {"50 K": 62, "100 K": 61, "200 K": 51, "298 K": 34, "600 K": -56, "1000 K": -232}, "vibrational_entropy_J_per_K_mol_atoms": {"50 K": 1.3, "100 K": 5.0, "200 K": 13.4, "298 K": 20.5, "600 K": 35.7, "1000 K": 47.9}, "isochoric_heat_capacity_J_per_K_mol_atoms": {"50 K": 3.0, "100 K": 8.4, "200 K": 15.9, "298 K": 19.6, "600 K": 23.3, "1000 K": 24.3}, "isochoric_specific_heat_at_298_K_J_per_g_K": 0.386, "mean_on_site_force_constant_N_per_m": {"Y": 225, "Ta": 480, "O": 199}, "rms_displacement_along_one_axis_at_298_K_Å": {"Y": 0.068, "Ta": 0.058, "O": 0.085}, "rms_displacement_along_one_axis_at_0_K_Å": {"Y": 0.035, "Ta": 0.027, "O": 0.057}, "rms_displacement_by_axis_at_298_K_Å": {"Y": {"a": 0.064, "b": 0.067, "c": 0.072}, "Ta": {"a": 0.053, "b": 0.06, "c": 0.058}, "O": {"a": 0.077, "b": 0.09, "c": 0.087}}}, "ground_state": {"method": "r²SCAN", "program": "dft", "energy_above_hull_meV_per_atom": 0, "magnetic_order": "none"}, "notes_on_the_results": {"notes": ["The optical frequencies at Γ are without the shift of the longitudinal modes, which takes none above the highest.", "The zone's boundary is listed only where a wave doubles the cell. The softest mode there has 55% of its kinetic energy on O, 33% on Y and 12% on Ta. O moves furthest.", "The spectrum has no gap wider than 6 cm⁻¹."]}, "run_times": {"this_property": ["r²SCAN single point, 313 runs: from 8 s (22 atoms, 4×4×4 k-mesh) to 43 s (44 atoms, 32 k-points) on 16 vCPUs, summing to 2.0 h.", "r²SCAN DFPT permittivity and Born charges with their ground state (22 atoms, 36 k-points, further k-points of its own for the field's response): 16 s on 16 vCPUs (AMD EPYC).", "phonopy, phonon spectrum and thermal properties from given force constants (22 atoms): 13 s on 4 vCPUs (AMD EPYC).", "phonopy, phonon density of states from given force constants (22 atoms): 7 s on 4 vCPUs (AMD EPYC).", "phonopy, phonon dispersion from given force constants (22 atoms): 2 s on 4 vCPUs (AMD EPYC).", "Together these used 31 vCPU-hours."]}}